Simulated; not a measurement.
{"formula": "Ba3Ge4P6", "space_group": "P2_1/m", "property": "infrared spectrum", "method": {"name": "r²SCAN+rVV10, from the harmonic vibrations at Γ and the Born charges, with the response to a field in r²SCAN", "program": "dft", "known_error": "In our tests of r²SCAN on 200 measured infrared and Raman lines of 41 crystals, half of the frequencies were within 1.6% and nine in ten within 7%, soft ones worst, but no intensity was compared with a measurement."}, "notes": ["By symmetry, the optical modes are 23Ag + 16Bg, seen in Raman spectra alone; and 15Au + 21Bu, seen in infrared spectra alone.", "Only a few kinds of bond are examined in naming a mode's motion, so it may also stretch others.", "The lines are at their harmonic, transverse frequencies, and a negative one is imaginary. Stability away from Γ wasn't calculated. Intensities are areas, averaged over directions and for a mole of the formula as it's written. A relative one has the largest as 100, and is null where symmetry forbids the line. Brackets give the direction of the field that is absorbed. Only the main shares of the kinetic energy are given."], "caution": "Some of these results are doubtful; see the notes after them.", "values": {"infrared_active_lines": 36, "strongest_line_cm-1": null, "as_calculated_for_the_unstable_structure": {"strongest_line_cm-1": 341, "its_intensity_km_per_mol": 980, "total_intensity_km_per_mol": 5020, "highest_polar_longitudinal_frequency_cm-1": 383, "lines": [{"frequency_cm-1": -38, "symmetry": "Au (∥ b)", "relative_intensity": 23, "raman_active": false, "kinetic_energy": "P 62%, Ba 22%, Ge 16%"}, {"frequency_cm-1": 33, "symmetry": "Au (∥ b)", "relative_intensity": 0, "raman_active": false, "kinetic_energy": "Ba 90%"}, {"frequency_cm-1": 34, "symmetry": "Bg", "relative_intensity": null, "raman_active": true, "kinetic_energy": "Ba 93%"}, {"frequency_cm-1": 43, "symmetry": "Bg", "relative_intensity": null, "raman_active": true, "kinetic_energy": "Ba 86%"}, {"frequency_cm-1": 48, "symmetry": "Ag", "relative_intensity": null, "raman_active": true, "kinetic_energy": "Ba 96%"}, {"frequency_cm-1": 61, "symmetry": "Ag", "relative_intensity": null, "raman_active": true, "kinetic_energy": "Ba 97%"}, {"frequency_cm-1": 62, "symmetry": "Au (∥ b)", "relative_intensity": 0, "raman_active": false, "kinetic_energy": "Ba 96%"}, {"frequency_cm-1": 63, "symmetry": "Bg", "relative_intensity": null, "raman_active": true, "kinetic_energy": "P 67%, Ge 32%"}, {"frequency_cm-1": 64, "symmetry": "Bu (⊥ b)", "relative_intensity": 2, "raman_active": false, "kinetic_energy": "Ba 86%"}, {"frequency_cm-1": 69, "symmetry": "Ag", "relative_intensity": null, "raman_active": true, "kinetic_energy": "Ba 95%"}, {"frequency_cm-1": 72, "symmetry": "Bu (⊥ b)", "relative_intensity": 0, "raman_active": false, "kinetic_energy": "Ba 91%"}, {"frequency_cm-1": 75, "symmetry": "Au (∥ b)", "relative_intensity": 5, "raman_active": false, "kinetic_energy": "Ge 45%, P 34%, Ba 21%"}, {"frequency_cm-1": 77, "symmetry": "Ag", "relative_intensity": null, "raman_active": true, "kinetic_energy": "Ba 83%"}, {"frequency_cm-1": 78, "symmetry": "Ag", "relative_intensity": null, "raman_active": true, "kinetic_energy": "Ba 96%"}, {"frequency_cm-1": 81, "symmetry": "Bu (⊥ b)", "relative_intensity": 3, "raman_active": false, "kinetic_energy": "Ba 67%, Ge 29%"}, {"frequency_cm-1": 83, "symmetry": "Bg", "relative_intensity": null, "raman_active": true, "kinetic_energy": "P 91%"}, {"frequency_cm-1": 83, "symmetry": "Au (∥ b)", "relative_intensity": 0, "raman_active": false, "kinetic_energy": "P 57%, Ge 35%"}, {"frequency_cm-1": 88, "symmetry": "Bu (⊥ b)", "relative_intensity": 5, "raman_active": false, "kinetic_energy": "Ba 54%, Ge 31%, P 15%"}, {"frequency_cm-1": 89, "symmetry": "Ag", "relative_intensity": null, "raman_active": true, "kinetic_energy": "Ge 69%, P 26%"}, {"frequency_cm-1": 95, "symmetry": "Au (∥ b)", "relative_intensity": 0, "raman_active": false, "kinetic_energy": "Ge 58%, P 41%"}, {"frequency_cm-1": 102, "symmetry": "Bu (⊥ b)", "relative_intensity": 7, "raman_active": false, "kinetic_energy": "Ge 45%, Ba 39%, P 16%"}, {"frequency_cm-1": 104, "symmetry": "Ag", "relative_intensity": null, "raman_active": true, "kinetic_energy": "Ba 76%"}, {"frequency_cm-1": 106, "symmetry": "Bg", "relative_intensity": null, "raman_active": true, "kinetic_energy": "Ge 64%, P 36%"}, {"frequency_cm-1": 107, "symmetry": "Bg", "relative_intensity": null, "raman_active": true, "kinetic_energy": "Ba 90%"}, {"frequency_cm-1": 110, "symmetry": "Bu (⊥ b)", "relative_intensity": 11, "raman_active": false, "kinetic_energy": "Ba 72%, Ge 21%"}, {"frequency_cm-1": 114, "symmetry": "Bg", "relative_intensity": null, "raman_active": true, "kinetic_energy": "Ge 83%"}, {"frequency_cm-1": 114, "symmetry": "Bu (⊥ b)", "relative_intensity": 7, "raman_active": false, "kinetic_energy": "Ba 64%, Ge 26%"}, {"frequency_cm-1": 118, "symmetry": "Au (∥ b)", "relative_intensity": 1, "raman_active": false, "kinetic_energy": "Ge 48%, P 46%"}, {"frequency_cm-1": 122, "symmetry": "Ag", "relative_intensity": null, "raman_active": true, "kinetic_energy": "Ge 61%, P 22%, Ba 17%"}, {"frequency_cm-1": 128, "symmetry": "Ag", "relative_intensity": null, "raman_active": true, "kinetic_energy": "Ge 55%, P 33%"}, {"frequency_cm-1": 128, "symmetry": "Bg", "relative_intensity": null, "raman_active": true, "kinetic_energy": "P 59%, Ge 31%"}, {"frequency_cm-1": 142, "symmetry": "Bu (⊥ b)", "relative_intensity": 15, "raman_active": false, "kinetic_energy": "Ge 63%, P 24%"}, {"frequency_cm-1": 144, "symmetry": "Au (∥ b)", "relative_intensity": 13, "raman_active": false, "kinetic_energy": "Ge 72%, P 21%"}, {"frequency_cm-1": 145, "symmetry": "Au (∥ b)", "relative_intensity": 0, "raman_active": false, "kinetic_energy": "Ge 66%, P 34%"}, {"frequency_cm-1": 150, "symmetry": "Bg", "relative_intensity": null, "raman_active": true, "kinetic_energy": "Ge 60%, P 40%"}, {"frequency_cm-1": 152, "symmetry": "Ag", "relative_intensity": null, "raman_active": true, "kinetic_energy": "Ge 69%, P 27%"}, {"frequency_cm-1": 155, "symmetry": "Bu (⊥ b)", "relative_intensity": 12, "raman_active": false, "kinetic_energy": "Ge 68%, P 26%"}, {"frequency_cm-1": 172, "symmetry": "Ag", "relative_intensity": null, "raman_active": true, "kinetic_energy": "Ge 75%, P 22%"}, {"frequency_cm-1": 184, "symmetry": "Bu (⊥ b)", "relative_intensity": 2, "raman_active": false, "kinetic_energy": "Ge 86%", "motion": "stretches Ge–Ge"}, {"frequency_cm-1": 188, "symmetry": "Au (∥ b)", "relative_intensity": 0, "raman_active": false, "kinetic_energy": "P 97%"}, {"frequency_cm-1": 190, "symmetry": "Bg", "relative_intensity": null, "raman_active": true, "kinetic_energy": "P 93%"}, {"frequency_cm-1": 192, "symmetry": "Ag", "relative_intensity": null, "raman_active": true, "kinetic_energy": "Ge 78%, P 18%"}, {"frequency_cm-1": 196, "symmetry": "Bu (⊥ b)", "relative_intensity": 0, "raman_active": false, "kinetic_energy": "Ge 80%, P 19%"}, {"frequency_cm-1": 212, "symmetry": "Bu (⊥ b)", "relative_intensity": 9, "raman_active": false, "kinetic_energy": "P 84%"}, {"frequency_cm-1": 214, "symmetry": "Bg", "relative_intensity": null, "raman_active": true, "kinetic_energy": "P 85%"}, {"frequency_cm-1": 215, "symmetry": "Ag", "relative_intensity": null, "raman_active": true, "kinetic_energy": "P 86%"}, {"frequency_cm-1": 216, "symmetry": "Au (∥ b)", "relative_intensity": 11, "raman_active": false, "kinetic_energy": "P 88%"}, {"frequency_cm-1": 245, "symmetry": "Bu (⊥ b)", "relative_intensity": 43, "raman_active": false, "kinetic_energy": "P 80%, Ge 18%"}, {"frequency_cm-1": 251, "symmetry": "Ag", "relative_intensity": null, "raman_active": true, "kinetic_energy": "P 87%"}, {"frequency_cm-1": 276, "symmetry": "Bg", "relative_intensity": null, "raman_active": true, "kinetic_energy": "Ge 83%, P 17%", "motion": "stretches Ge–Ge"}, {"frequency_cm-1": 282, "symmetry": "Ag", "relative_intensity": null, "raman_active": true, "kinetic_energy": "Ge 90%", "motion": "stretches Ge–Ge"}, {"frequency_cm-1": 300, "symmetry": "Bu (⊥ b)", "relative_intensity": 3, "raman_active": false, "kinetic_energy": "P 81%, Ge 19%", "motion": "stretches Ge–P"}, {"frequency_cm-1": 302, "symmetry": "Ag", "relative_intensity": null, "raman_active": true, "kinetic_energy": "P 80%, Ge 20%", "motion": "stretches Ge–P"}, {"frequency_cm-1": 320, "symmetry": "Ag", "relative_intensity": null, "raman_active": true, "kinetic_energy": "P 78%, Ge 22%", "motion": "stretches Ge–P"}, {"frequency_cm-1": 321, "symmetry": "Bu (⊥ b)", "relative_intensity": 22, "raman_active": false, "kinetic_energy": "P 78%, Ge 22%", "motion": "stretches Ge–P"}, {"frequency_cm-1": 323, "symmetry": "Bg", "relative_intensity": null, "raman_active": true, "kinetic_energy": "P 69%, Ge 31%", "motion": "stretches Ge–P"}, {"frequency_cm-1": 323, "symmetry": "Bu (⊥ b)", "relative_intensity": 13, "raman_active": false, "kinetic_energy": "P 93%", "motion": "stretches Ge–P"}, {"frequency_cm-1": 324, "symmetry": "Ag", "relative_intensity": null, "raman_active": true, "kinetic_energy": "P 95%", "motion": "stretches Ge–P"}, {"frequency_cm-1": 324, "symmetry": "Au (∥ b)", "relative_intensity": 14, "raman_active": false, "kinetic_energy": "P 67%, Ge 33%", "motion": "stretches Ge–P"}, {"frequency_cm-1": 325, "symmetry": "Au (∥ b)", "relative_intensity": 38, "raman_active": false, "kinetic_energy": "P 68%, Ge 32%", "motion": "stretches Ge–P"}, {"frequency_cm-1": 330, "symmetry": "Bu (⊥ b)", "relative_intensity": 18, "raman_active": false, "kinetic_energy": "P 93%", "motion": "stretches Ge–P"}, {"frequency_cm-1": 331, "symmetry": "Ag", "relative_intensity": null, "raman_active": true, "kinetic_energy": "P 90%", "motion": "stretches Ge–P"}, {"frequency_cm-1": 341, "symmetry": "Bu (⊥ b)", "relative_intensity": 100, "raman_active": false, "kinetic_energy": "P 79%, Ge 21%", "motion": "stretches Ge–P"}, {"frequency_cm-1": 342, "symmetry": "Bg", "relative_intensity": null, "raman_active": true, "kinetic_energy": "P 66%, Ge 33%", "motion": "stretches Ge–P"}, {"frequency_cm-1": 343, "symmetry": "Ag", "relative_intensity": null, "raman_active": true, "kinetic_energy": "P 78%, Ge 22%", "motion": "stretches Ge–P"}, {"frequency_cm-1": 346, "symmetry": "Au (∥ b)", "relative_intensity": 29, "raman_active": false, "kinetic_energy": "P 85%", "motion": "stretches Ge–P"}, {"frequency_cm-1": 348, "symmetry": "Bu (⊥ b)", "relative_intensity": 59, "raman_active": false, "kinetic_energy": "P 81%, Ge 19%", "motion": "stretches Ge–P"}, {"frequency_cm-1": 348, "symmetry": "Bg", "relative_intensity": null, "raman_active": true, "kinetic_energy": "P 79%, Ge 21%", "motion": "stretches Ge–P"}, {"frequency_cm-1": 357, "symmetry": "Au (∥ b)", "relative_intensity": 0, "raman_active": false, "kinetic_energy": "P 67%, Ge 33%", "motion": "stretches Ge–P"}, {"frequency_cm-1": 357, "symmetry": "Bg", "relative_intensity": null, "raman_active": true, "kinetic_energy": "P 65%, Ge 35%", "motion": "stretches Ge–P"}, {"frequency_cm-1": 363, "symmetry": "Bu (⊥ b)", "relative_intensity": 18, "raman_active": false, "kinetic_energy": "P 72%, Ge 28%", "motion": "stretches Ge–P"}, {"frequency_cm-1": 364, "symmetry": "Ag", "relative_intensity": null, "raman_active": true, "kinetic_energy": "P 80%, Ge 20%", "motion": "stretches Ge–P"}, {"frequency_cm-1": 366, "symmetry": "Ag", "relative_intensity": null, "raman_active": true, "kinetic_energy": "P 74%, Ge 26%", "motion": "stretches Ge–P"}, {"frequency_cm-1": 371, "symmetry": "Bu (⊥ b)", "relative_intensity": 23, "raman_active": false, "kinetic_energy": "P 75%, Ge 25%", "motion": "stretches Ge–P"}, {"frequency_cm-1": 376, "symmetry": "Ag", "relative_intensity": null, "raman_active": true, "kinetic_energy": "P 68%, Ge 32%", "motion": "stretches Ge–P"}]}}, "structure": {"cell": {"a": 7.689, "b": 7.358, "c": 11.734, "beta": 99.46}, "sites": [["Ba", "2e", 0.0029, 0.25, 0.0135], ["Ba", "2e", 0.4131, 0.25, 0.6491], ["Ba", "2e", 0.9072, 0.25, 0.6364], ["Ge", "2e", 0.3203, 0.25, 0.301], ["Ge", "2e", 0.8303, 0.25, 0.3018], ["Ge", "4f", 0.4763, 0.5745, 0.9063], ["P", "2e", 0.1068, 0.25, 0.4228], ["P", "2e", 0.6035, 0.25, 0.4187], ["P", "4f", 0.197, 0.007, 0.816], ["P", "4f", 0.2888, 0.5067, 0.1832]], "relaxed_in": "r²SCAN+rVV10", "starting_structure": "a guess, made by putting other elements into another crystal's structure, and relaxing or resizing it with learned potentials"}, "ground_state": {"method": "r²SCAN+rVV10", "program": "dft", "energy_above_hull_meV_per_atom": 13, "magnetic_order": "none"}, "notes_on_the_results": {"notes": ["No line or strength counts as a value, since the structure is unstable.", "The Born charges, as means over directions and each element's atoms, are 3.01 for Ba, 1.61 for Ge and −2.57 for P. A line's dipole needn't follow from the mean Born charges, since their principal values run from 1.95 to 3.77 for Ba, from 0.62 to 2.90 for Ge and from −3.55 to −1.73 for P.", "An imaginary frequency means that in r²SCAN+rVV10 the crystal would distort along that vibration. Moving the atoms along the vibration at 38i cm⁻¹ would lower the space group to P2_1.", "The remaining notes are on the crystal's structure and ground state.", "At its size, the gap in r²SCAN+rVV10 is typically 20 to 40% too narrow, by our tests, and can be under half the real one."]}, "run_times": {"this_property": ["r²SCAN+rVV10 finite-difference Γ-point phonons with their ground state, 2 runs (26 atoms): 19 min (60 k-points) and 65 min (224 k-points) on 16 vCPUs (Intel Xeon).", "r²SCAN DFPT permittivity and Born charges with their ground state (26 atoms, 60 k-points, 224-point k-mesh for the density and further k-points of its own for the field's response): 5.5 min on 16 vCPUs (AMD EPYC).", "Together these used 24 vCPU-hours."]}}